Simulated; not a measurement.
{"title": "Ordered monolayers of R–SH (R = 1H,1H,2H,2H-perfluorodecyl) on bare NiAl(110)", "method": "Plane-wave PAW DFT in VASP 6.6.1, at 0 K with no vibrations. rev-vdW-DF2 relaxed the structures, and r²SCAN+rVV10, optB88-vdW and BEEF-vdW are single points on those. The three vdW-DFs use VASP's recommended PAW datasets at 500 eV, and r²SCAN+rVV10 harder ones at 600 eV. The single points have real-space projectors, a dipole correction and on a metal a finer mesh of k-points than the relaxations. Smearing is Gaussian, of 0.15 eV on a metal and otherwise 0.03, and energies are extrapolated to none. At each density, rigid molecules with extended chains were packed from random starts, the learned potential PET-MAD-S with D3 relaxed and varied the best of those, and DFT relaxed the lowest few. The free molecule is the lowest of up to four conformers, with its chain extended.", "known_errors": "This kind of calculation missed our marks against measured monolayers, each of which was compared at its measured density, or else at the one with the lowest energy per molecule. For 33 layers the change of work function was off by 0.5 to 0.6 eV (69 to 87%, by the functional), mostly too negative, which is about as poor as guessing one value. Only 8 of those were measured from a clean face, and there rev-vdW-DF2 was off by 0.4 eV (56%). The tilts of 22 were off by 23° (109%), mostly too large. The thicknesses of 13 were off by 18%, and the densities of 18 by 19%, both mostly too small. The energies are unchecked. A second, harder search of 55 random layers found a packing over 0.1 eV lower for 3 of them, by up to 0.3 eV (16%). It moved their changes of work function, which depend strongly on the packing, by about 0.14 eV (12%) on average, and by up to 1.6 eV. Finer k-points moved 16 layers' energies by at most 0.02 eV (0.3% on average). The layer is a perfect crystal with at most three molecules in its cell, on a flat face. So small a cell can space the heads unevenly, which overstates a layer's crowding. A real layer has disordered chains, domains and pinholes, and may rebuild the face, as thiolates do on Cu, Ag and Au by binding adatoms. The search started from the stated form of the head, with acidic protons free to move, so another form may be lower. No barrier to forming the layer, or to its falling apart, was calculated. The energies leave out the entropy that a gas loses on binding, and any solvent, so they don't by themselves say which density forms. ", "face": {"name": "bare NiAl(110)", "made": "The slab was cut from the bulk crystal, with 4 atomic layers. The lowest 2 are held at the bulk's places. It keeps the lattice constants of r²SCAN+rVV10, and was relaxed again in each layer's own cell."}, "molecule": {"formula": "C₁₀H₅F₁₇S", "smiles": "SCCC(F)(F)C(F)(F)C(F)(F)C(F)(F)C(F)(F)C(F)(F)C(F)(F)C(F)(F)F", "R": "1H,1H,2H,2H-perfluorodecyl"}, "equation": "R–SH → RS* + ½ H₂", "notation": "* marks what is on the face, and a negative energy is downhill from the clean face and the gas. A tilt is from the face's normal, and the thickness runs from the clean face's highest atom to each molecule's highest, both other than H, and is averaged over the cell's molecules. The change of work function is that of the vacuum level over the face, against that under the slab.", "layers": [{"molecules_per_nm²": 3.46, "area_per_molecule_Å²": 28.9, "molecules_in_the_cell": 2, "k_points": "4×8", "energy_of_the_equation_per_molecule_eV": {"rev-vdW-DF2": -1.76, "r²SCAN+rVV10": -2.1, "optB88-vdW": -2.19, "BEEF-vdW": -1.62}, "energy_per_area_in_rev-vdW-DF2_eV_per_nm²": -6.1, "change_of_work_function_eV": {"rev-vdW-DF2": 0.05, "r²SCAN+rVV10": -0.07, "optB88-vdW": 0.1, "BEEF-vdW": 0.16}, "work_function_of_the_clean_slab_eV": {"rev-vdW-DF2": 4.92, "r²SCAN+rVV10": 4.87, "optB88-vdW": 4.9, "BEEF-vdW": 4.91}, "tilt_of_each_tail_degrees": [35, 35], "thickness_Å": 13.5, "gauche_bonds_within_the_cell's_tails": 0, "each_molecule's_bonds_to_the_face_Å": ["S–Ni 2.23, S–Ni 2.24, S–Al 2.42, S–Al 2.49", "S–Ni 2.26, S–Ni 2.27"], "packings_relaxed_with_the_potential": 80, "DFT's_other_packings_above_it_eV_per_molecule": [0.01, 0.02]}, {"molecules_per_nm²": 2.89, "area_per_molecule_Å²": 34.6, "molecules_in_the_cell": 1, "k_points": "6×8", "energy_of_the_equation_per_molecule_eV": {"rev-vdW-DF2": -1.73, "r²SCAN+rVV10": -2.01, "optB88-vdW": -2.21, "BEEF-vdW": -1.56}, "energy_per_area_in_rev-vdW-DF2_eV_per_nm²": -5.0, "change_of_work_function_eV": {"rev-vdW-DF2": -0.04, "r²SCAN+rVV10": -0.13, "optB88-vdW": 0.0, "BEEF-vdW": 0.05}, "work_function_of_the_clean_slab_eV": {"rev-vdW-DF2": 4.92, "r²SCAN+rVV10": 4.88, "optB88-vdW": 4.9, "BEEF-vdW": 4.91}, "tilt_of_each_tail_degrees": [47], "thickness_Å": 11.6, "gauche_bonds_within_the_cell's_tails": 0, "each_molecule's_bonds_to_the_face_Å": ["S–Ni 2.27, S–Al 2.35"], "packings_relaxed_with_the_potential": 68, "DFT's_other_packings_above_it_eV_per_molecule": [0.01, 0.02]}, {"molecules_per_nm²": 2.47, "area_per_molecule_Å²": 40.4, "molecules_in_the_cell": 2, "k_points": "4×6", "energy_of_the_equation_per_molecule_eV": {"rev-vdW-DF2": -1.76, "r²SCAN+rVV10": -1.98, "optB88-vdW": -2.14, "BEEF-vdW": -1.64}, "energy_per_area_in_rev-vdW-DF2_eV_per_nm²": -4.3, "change_of_work_function_eV": {"rev-vdW-DF2": 0.07, "r²SCAN+rVV10": -0.02, "optB88-vdW": 0.1, "BEEF-vdW": 0.15}, "work_function_of_the_clean_slab_eV": {"rev-vdW-DF2": 4.89, "r²SCAN+rVV10": 4.86, "optB88-vdW": 4.88, "BEEF-vdW": 4.89}, "tilt_of_each_tail_degrees": [53, 52], "thickness_Å": 10.9, "gauche_bonds_within_the_cell's_tails": 0, "each_molecule's_bonds_to_the_face_Å": ["S–Ni 2.26, S–Ni 2.38, S–Al 2.45", "S–Ni 2.27, S–Al 2.35"], "packings_relaxed_with_the_potential": 80, "DFT's_other_packings_above_it_eV_per_molecule": [0.0, 0.06]}], "between_the_densities": {"molecules_per_nm²_with_the_lowest_energy_per_molecule": {"rev-vdW-DF2": 3.46, "r²SCAN+rVV10": 3.46, "optB88-vdW": 2.89, "BEEF-vdW": 2.47}, "one_density_is_within_0.05_eV_of_the_lowest_in_every_method": true, "energy_of_each_added_molecule_eV": {"from 2.47 to 2.89 per nm²": {"rev-vdW-DF2": -1.6, "r²SCAN+rVV10": -2.2, "optB88-vdW": -2.6, "BEEF-vdW": -1.1}, "from 2.89 to 3.46 per nm²": {"rev-vdW-DF2": -1.9, "r²SCAN+rVV10": -2.6, "optB88-vdW": -2.1, "BEEF-vdW": -1.9}}, "note": "An added molecule's energy is a small difference between two layers, which magnifies their errors several times."}, "structure_of_one_layer": {"molecules_per_nm²": 3.46, "cell_Å": [[-8.572, 8.082, 0.0], [-2.857, -4.041, 0.0], [0.0, 0.0, 42.0]], "atoms_Å": ["Ni -2.86 2.02 1.00 held", "Al -4.29 4.04 1.00 held", "Ni -5.71 4.04 3.02 held", "Al -7.14 2.02 3.02 held", "Ni -8.54 2.05 5.07", "Al -7.08 4.06 5.05", "Ni -8.35 4.10 7.06", "Al -7.05 6.06 7.13", "Ni -8.57 6.06 1.00 held", "Al -1.43 0.00 1.00 held", "Ni -2.86 0.00 3.02 held", "Al -4.29 -2.02 3.02 held", "Ni -2.89 1.99 5.03", "Al -4.32 -0.05 5.07", "Ni -5.76 -0.04 7.16", "Al -4.28 1.92 7.08", "Ni -2.86 -2.02 1.00 held", "Al -4.29 0.00 1.00 held", "Ni -5.71 0.00 3.02 held", "Al -4.29 2.02 3.02 held", "Ni -5.69 2.01 5.03", "Al -4.28 4.04 5.07", "Ni -5.59 4.04 7.19", "Al -7.07 2.09 7.06", "Ni -8.57 2.02 1.00 held", "Al -10.00 4.04 1.00 held", "Ni 0.00 0.00 3.02 held", "Al -1.43 -2.02 3.02 held", "Ni -2.89 -2.08 5.06", "Al -1.47 -0.03 5.04", "Ni -2.91 -0.06 7.02", "Al -4.36 -2.05 7.18", "Ni -5.71 2.02 1.00 held", "Al -7.14 4.04 1.00 held", "Ni -8.57 4.04 3.02 held", "Al -7.14 6.06 3.02 held", "Ni -8.56 6.05 5.12", "Al -10.00 4.03 5.10", "Ni -0.24 -0.06 7.05", "Al -1.52 -2.06 7.14", "S -7.15 8.02 8.55", "C -7.08 8.03 10.41", "C -5.79 7.39 10.90", "C -5.71 7.52 12.42", "F -6.83 6.94 12.98", "F -5.72 8.85 12.77", "C -4.45 6.85 13.05", "F -3.35 7.55 12.61", "F -4.36 5.57 12.56", "C -4.44 6.79 14.62", "F -4.65 8.06 15.09", "F -5.47 5.99 15.01", "C -3.12 6.23 15.26", "F -2.08 7.06 14.92", "F -2.88 5.00 14.74", "C -3.17 6.11 16.83", "F -3.40 7.35 17.34", "F -4.21 5.29 17.17", "C -1.86 5.54 17.49", "F -1.62 4.30 16.97", "F -0.82 6.36 17.17", "C -1.93 5.41 19.05", "F -2.95 4.57 19.39", "F -2.18 6.64 19.59", "C -0.63 4.86 19.72", "F 0.42 5.69 19.51", "F -0.85 4.77 21.05", "F -0.32 3.63 19.25", "H -7.98 7.49 10.75", "H -7.17 9.09 10.71", "H -4.91 7.90 10.46", "H -5.74 6.33 10.62", "S -4.24 3.99 8.99", "C -4.16 2.47 10.07", "C -2.97 2.62 11.02", "C -2.81 1.38 11.88", "F -2.38 0.31 11.11", "F -4.02 1.01 12.43", "C -1.79 1.59 13.04", "F -2.24 2.66 13.76", "F -0.58 1.92 12.46", "C -1.56 0.40 14.03", "F -2.77 0.03 14.54", "F -1.04 -0.65 13.31", "C -0.60 0.72 15.23", "F -1.13 1.76 15.94", "F 0.61 1.09 14.72", "C -0.37 -0.47 16.23", "F -1.59 -0.84 16.74", "F 0.17 -1.51 15.54", "C 0.57 -0.13 17.44", "F 1.79 0.23 16.95", "F 0.04 0.91 18.14", "C 0.80 -1.31 18.44", "F 1.36 -2.36 17.77", "F -0.41 -1.69 18.96", "C 1.73 -1.00 19.66", "F 1.23 -0.00 20.42", "F 1.81 -2.12 20.42", "F 2.97 -0.67 19.25", "H -4.07 1.54 9.47", "H -5.12 2.43 10.62", "H -3.11 3.49 11.68", "H -2.04 2.77 10.45"]}, "run_times": ["rev-vdW-DF2 relaxation of a molecule in VASP, with the learned potential PET-MAD-S choosing the steps, 2 runs (33 atoms): 560 to 885 s each on 32 vCPUs (AMD EPYC).", "single points of a molecule in VASP, in rev-vdW-DF2, optB88-vdW, BEEF-vdW (33 atoms): 979 s on 32 vCPUs (AMD EPYC).", "single points of a molecule in VASP, in r²SCAN+rVV10 (33 atoms): 434 s on 32 vCPUs (AMD EPYC).", "rev-vdW-DF2 relaxation of a molecule in VASP, with the learned potential PET-MAD-S choosing the steps (2 atoms): 160 s on 8 vCPUs (AMD EPYC).", "single points of a molecule in VASP, in rev-vdW-DF2, optB88-vdW, BEEF-vdW (2 atoms): 206 s on 8 vCPUs (AMD EPYC).", "single points of a molecule in VASP, in r²SCAN+rVV10 (2 atoms): 183 s on 8 vCPUs (AMD EPYC).", "search over packings with the learned potential PET-MAD-S and D3, 2 runs (104 to 120 atoms): 513 to 875 s each on 32 vCPUs (AMD EPYC).", "rev-vdW-DF2 relaxation in VASP, with the learned potential PET-MAD-S choosing the steps, 13 runs (56 to 120 atoms): 1,547 to 33,745 s each on 32 vCPUs (AMD EPYC, Intel Xeon).", "rev-vdW-DF2 relaxation in VASP, with the learned potential PET-MAD-S choosing the steps, 5 runs (24 to 40 atoms): 502 to 1,402 s each on 16 vCPUs (AMD EPYC, Intel Xeon).", "single points in VASP, in rev-vdW-DF2, optB88-vdW, BEEF-vdW, 7 runs (56 to 120 atoms): 1,465 to 7,824 s each on 32 vCPUs (AMD EPYC, Intel Xeon).", "single points in VASP, in rev-vdW-DF2, optB88-vdW, BEEF-vdW, 3 runs (24 to 40 atoms): 2,245 to 3,992 s each on 16 vCPUs (AMD EPYC).", "single points in VASP, in r²SCAN+rVV10, 6 runs (24 to 120 atoms): 3,602 to 28,421 s each on 32 vCPUs (AMD EPYC, Intel Xeon).", "single points in VASP, in rev-vdW-DF2, with spin, 3 runs (56 to 120 atoms): 860 to 2,473 s each on 32 vCPUs (AMD EPYC).", "search over packings with the learned potential PET-MAD-S and D3 (56 atoms): 254 s on 16 vCPUs (Intel Xeon)."]}